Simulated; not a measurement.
{"formula": "La6MnBr10", "space_group": "P-1", "property": "effective masses", "method": {"name": "r²SCAN+rVV10 without spin–orbit coupling or phonons, as the bare bands' conductivity masses, averaged over each edge's carriers at 300 K", "program": "The DFT code and BoltzTraP2 26.3.1"}, "notes": ["A carrier's mass is the harmonic mean over directions.", "The distance to the next band is the least at one k-point, among the states within 0.1 eV of the edge.", "The moments are held in their order, which a real crystal may have lost at 300 K. Another order, even of nearly the same energy, can halve or double a heavy mass.", "Values are capped at 50 mₑ. A heavier mass is only rough, and the interpolation's noise can make it far too light.", "The remaining notes are on the crystal's structure and ground state.", "Without a U, the gap in r²SCAN+rVV10 of a compound with moments on an open d shell can be several times too narrow.", "r²SCAN+rVV10 can choose the wrong magnetic order, or give one to a crystal that really has none."], "caution": "Some of these results are doubtful; see the notes after them.", "values": {"electron_mass_mₑ": 21, "electron_masses_by_direction_mₑ": {"at 4° from a": 9.5, "at 6° from the normal to the ac plane": 43, "at 20° from c": "over 50"}, "electron_density_of_states_mass_mₑ": 9.4, "effective_density_of_conduction_states_at_300_K_per_cm3": 7.2e+20, "distance_to_the_next_conduction_band_of_its_spin_eV": 0.09, "hole_mass_mₑ": 2.9, "hole_masses_by_direction_mₑ": {"at 15° from [110]": 2.5, "at 14° from the normal to the ab plane": 3.0, "at 15° from [1−10]": 3.1}, "hole_density_of_states_mass_mₑ": 2.2, "effective_density_of_valence_states_at_300_K_per_cm3": 8e+19, "distance_to_the_next_valence_band_of_its_spin_eV": 0.03}, "structure": {"cell": {"a": 7.826, "b": 9.194, "c": 9.424, "alpha": 109.44, "beta": 112.48, "gamma": 98.89}, "sites": [["La", "2i", 0.0836, 0.7183, 0.9609], ["La", "2i", 0.221, 0.0741, 0.8221], ["La", "2i", 0.3459, 0.1914, 0.3485], ["Mn", "1a", 0, 0, 0], ["Br", "2i", 0.0789, 0.2003, 0.5162], ["Br", "2i", 0.2287, 0.4241, 0.96], ["Br", "2i", 0.255, 0.5106, 0.385], ["Br", "2i", 0.3869, 0.7812, 0.8313], ["Br", "2i", 0.4573, 0.8733, 0.2987]], "relaxed_in": "r²SCAN+rVV10", "starting_structure": "a guess, made by putting other elements into another crystal's structure, and relaxing or resizing it with learned potentials"}, "ground_state": {"method": "r²SCAN+rVV10", "program": "dft", "energy_above_hull_meV_per_atom": 41, "magnetic_order": "antiferromagnetic"}, "notes_on_the_results": {"notes": ["Electrons: 9.50 mₑ at 4° from a, 43.0 at 6° from the normal to the ac plane and 64 at 20° from c, with a harmonic mean of 20.8. Their density-of-states mass, with all bands and valleys, is 9.41 mₑ. At the edge's own wavevector, the next band of its spin lies 0.17 eV higher. Among the states within 0.1 eV of the edge, that vertical distance falls to about 0.09 eV.", "The gap of these bands, 0.50 eV, is well under HSE06's, 0.85, but HSE06 can overstate the gaps of such compounds, so either may be the nearer.", "The real crystal may be a metal, without these band edges.", "The magnetic cell is twice as large as the crystal's primitive cell. That folds the bands, so the next band can be the same one, brought from another wavevector.", "The remaining notes are on the crystal's structure and ground state.", "The crystal's relaxation moved far from the starting structure.", "The crystal's relaxation began in space group P1 with 17 atoms in the primitive cell, and ended within 0.03 Å of the higher symmetry of space group P-1."], "on_the_method": {"known_error": "We have no test on magnets or on bands as narrow as its electrons', whose masses depend strongly on the functional, and whose real carriers often hop as small polarons."}}, "run_times": {"this_property": ["r²SCAN+rVV10 single point with band energies, 6 runs (34 atoms, 40 k-points, spin-polarised): from 70 s (bands at 1 k-point) to 8.8 min (bands at 320 k-points) on 16 vCPUs (Intel Xeon), summing to 29 min.", "BoltzTraP2, band interpolation and Boltzmann transport (34 atoms, 22 bands, 244 irreducible k-points): 4 s on 4 vCPUs (Intel Xeon).", "Together these used 7.7 vCPU-hours."]}}